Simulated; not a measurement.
{"formula": "AgGaP2O7", "space_group": "P2_1/c", "property": "orbital make-up of the electronic states", "method": {"name": "r²SCAN, with Löwdin's projections of the states", "program": "our DFT code", "known_error": "In our tests on 61 crystals, our DFT code and VASP agreed within 0.05 eV on a centre and 1 point on a share nine times in ten, but another choice of orbitals often changes a share by 10 to 60% of itself, and typically moves a centre by 0.1 eV, or by 0.3 for an early metal's d and 0.7 for a metal's p."}, "notes": ["Our DFT code projects the states on free atoms' orbitals, made orthogonal by Löwdin's method, and our own script averages over energy, so counts and shares are approximate.", "A shell's centre is the mean energy of the middle 80% of its filled states, over all its element's atoms, and its marks are the means around their 10% and 90% points. Its count includes its share of the bonds, so a formally empty shell has one too.", "What a shell has below the lowest energy that is counted, as in the 2s bands of N, O and F, is left out, so its count can be short.", "Energies are from the valence-band top, and states are counted down to −12 eV, or −17 for Ga 4s. A shell may have gaps between its marks, so its centre is a mean and needn't be a level. Weight in a distant band can pull a mark far out, and the centre too.", "The shares of the highest filled and the lowest empty state are means over any states that are degenerate with them. Those within 0.3 eV can differ, since a flatter band nearby can outweigh that state.", "The remaining notes are on the crystal's structure and ground state.", "r²SCAN puts Cu's and Ag's filled d levels too high, so such a compound's gap is typically 0.8 to 1.5 eV too narrow, and can close."], "caution": "Some of these results are doubtful; see the notes after them.", "structure": {"cell": {"a": 7.037, "b": 9.907, "c": 8.049, "beta": 109.22}, "sites": [["Ag", "4e", 0.1639, 0.1826, 0.0599], ["Ga", "4e", 0.233, 0.6053, 0.2608], ["P", "4e", 0.1412, 0.59, 0.8259], ["P", "4e", 0.461, 0.6427, 0.6966], ["O", "4e", 0.0182, 0.0272, 0.2224], ["O", "4e", 0.0733, 0.7233, 0.7273], ["O", "4e", 0.1431, 0.5973, 0.0113], ["O", "4e", 0.3178, 0.621, 0.5128], ["O", "4e", 0.3333, 0.0802, 0.7696], ["O", "4e", 0.3662, 0.564, 0.8263], ["O", "4e", 0.4809, 0.7094, 0.2573]], "relaxed_in": "r²SCAN", "starting_structure": "a guess, made by putting other elements into another crystal's structure, and relaxing or resizing it with learned potentials"}, "values": {"filled_shells": {"Ag 4d": {"electrons_per_atom": 10.0, "centre_eV": -0.77, "lower_mark_eV": -2.3, "upper_mark_eV": -0.2}, "Ga 4s": {"electrons_per_atom": 0.5, "centre_eV": -8.23, "lower_mark_eV": -10.0, "upper_mark_eV": -4.5}, "Ga 4p": {"electrons_per_atom": 0.8, "centre_eV": -6.01, "lower_mark_eV": -8.3, "upper_mark_eV": -3.1}, "P 3p": {"electrons_per_atom": 1.1, "centre_eV": -5.99, "lower_mark_eV": -9.1, "upper_mark_eV": -3.0}, "O 2p": {"electrons_per_atom": 5.0, "centre_eV": -3.57, "lower_mark_eV": -7.6, "upper_mark_eV": -1.1}}, "shares_within_0.3_eV_of_the_valence_band_top_percent": {"Ag 4d": 67, "O 2p": 30, "the rest": 3}, "shares_within_0.3_eV_of_the_conduction_band_bottom_percent": {"Ga 4s": 9, "O 2p": 4, "Ga 4p": 1, "Ag 4d": 1, "the rest": 85}, "shares_of_the_highest_filled_state_percent": {"Ag 4d": 65, "O 2p": 32, "the rest": 2}, "shares_of_the_lowest_empty_state_percent": {"Ga 4s": 10, "O 2p": 1, "Ag 4d": 1, "the rest": 87}}, "ground_state": {"method": "r²SCAN", "program": "our DFT code", "energy_above_hull_meV_per_atom": 0, "magnetic_order": "none"}, "notes_on_the_results": {"notes": ["The rest of the states lies in shells that aren't named, such as most elements' outer s, or in no orbital, as between the atoms. At the conduction-band bottom it is so large that the named shells are a poor description. Most metals' empty p shells aren't projected on, so their neighbours' counts and shares take in part of that weight."]}, "run_times": {"this_property": ["Our DFT code, r²SCAN single point with density of states (44 atoms, 48 k-points, 432-point k-mesh for the density of states): 1.8 min on 16 vCPUs (AMD EPYC)."]}}